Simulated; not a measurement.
{"formula": "UZrRh6", "space_group": "P4/mmm", "property": "Bader charges", "method": {"name": "r²SCAN, with Bader's analysis of the density", "program": "our DFT code", "known_error": "In our tests on over 100 crystals, our DFT code's and VASP's mean charges of an element differed by 0.01 e in the median, and by about 0.3 e at most, in perchlorates, where our DFT code's match a calculation with all the electrons."}, "notes": ["A Bader charge is not an oxidation state: in a salt it's usually smaller, and in an alloy it also counts how the atoms share the space.", "Our own script averages the atoms' charges, and gives any maximum of the density on a bond between two like atoms of a non-metal or metalloid to those atoms.", "Electrons between the atoms, as in an electride, count as an atom's unless the density has a maximum there.", "The values leave out spin–orbit coupling.", "The remaining notes are on the crystal's structure and ground state.", "DFT can miss strong correlation in the 5f bands of uranium, so the real states at the Fermi level may be quite different."], "values": {"mean_charges_e": {"U": 1.44, "Zr": 1.76, "Rh": -0.53}, "mean_basin_volumes_Å3": {"U": 16.1, "Zr": 12.1, "Rh": 16.0}}, "structure": {"cell": {"a": 5.589, "c": 3.964}, "sites": [["U", "1a", 0, 0, 0], ["Zr", "1c", 0.5, 0.5, 0], ["Rh", "2f", 0, 0.5, 0], ["Rh", "4k", 0.2457, 0.2457, 0.5]], "relaxed_in": "r²SCAN", "starting_structure": "a guess, made by putting other elements into another crystal's structure, and relaxing or resizing it with learned potentials"}, "ground_state": {"method": "r²SCAN", "program": "our DFT code", "energy_above_hull_meV_per_atom": 0, "magnetic_order": "none"}, "run_times": {"this_property": ["Our DFT code, r²SCAN single point with Bader charges (8 atoms, 700 k-points): 42 s on 4 vCPUs (Intel Xeon)."]}}